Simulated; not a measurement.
{"title": "Diffusion of Cu through WSi₂, as an interstitial", "series": ["Cu in silicides, between the sites", "Guests in WSi₂, between the sites"], "method": "Plane-wave PAW DFT in our DFT code, in a neutral periodic cell of the ideal crystal, of fixed size, at 0 K, with no zero-point energy or spin–orbit coupling. The learned potential PET-OMat-S 1.0 proposed starting structures, and gives none of the values. r²SCAN relaxed them with quicker settings: a 2×2×2 k-mesh, a smearing of 0.2 eV, coarser grids, larger cores for a host's late metals, and plane waves that fade out around 390 eV. r²SCAN's energies are single points at those structures, on a 5×5×5 mesh (interpolated from a coarser one) with that cutoff at 450 eV and a search for lower electronic and magnetic states, and are extrapolated from a smearing of 0.1 eV to none. PBEsol, RPBE and optB86b-vdW gave single points on the coarse mesh, with spin only where r²SCAN has moments and with those structures stretched to each one's own lattice, and take r²SCAN's correction for the mesh.", "search": "The potential found 5 forms and tried 39 paths between them. r²SCAN then made 9 relaxations, screened the saddles that could matter by single points, and made 3 climbing-image elastic bands, from bent starts. No saddle's vibrations were calculated. The search lets the guest push out a host atom that stays near, but adds no other defect to the ideal crystal. This is diffusion through the perfect lattice, while in a real film grain boundaries are often much faster.", "definitions": "The migration barrier is the highest saddle of the lowest path found on which the guest can travel without end, over the defect's lowest form. The highest saddle over the guest's own element is the solution energy plus the barrier. The guest comes from face-centred cubic Cu. A relaxation volume is by how much the defect would swell the crystal at a fixed shape (which the bulk modulus also assumes), and directions are on the conventional cell's three axes.", "known_errors": "Interstitials' barriers in compounds haven't been checked against measurements. In tests, a final mesh 1.6 times as dense moved 9 barriers by 0.01 eV on average (0.4% of their size, and 0.03 eV at most), and 21 vacancies' formation energies by 0.03 eV on average (1.4% of their size, and 0.13 eV at most). Cells of twice the size moved 14 barriers by 0.09 eV on average (3.0% of their size, and 0.39 eV at most), and 12 vacancies' formation energies by 0.07 eV on average (2.3% of their size, and 0.29 eV at most). VASP in our DFT code's place moved 7 barriers by 0.01 eV on average (0.3% of their size, and 0.02 eV at most), and 4 vacancies' formation energies by 0.01 eV on average (0.3% of their size, and 0.02 eV at most). The search can miss a lower path or form. Of 53 routes that a test searched again, twice as hard and with other potentials, 4 ended with a saddle or a resting form over 0.1 eV lower, and 2 with one that much higher, by up to 23% of the barrier. ", "host": {"name": "WSi₂", "structure": "tetragonal MoSi₂ type", "space_group": "I4/mmm (139)", "r²SCAN lattice constants, Å": [3.212, 3.212, 7.804], "r²SCAN bulk modulus, GPa": 234, "supercell": "192 sites, at least 15.03 Å from their images", "formation energy, eV per atom": {"r²SCAN": -0.31, "PBEsol": -0.45, "RPBE": -0.3, "optB86b-vdW": -0.31}, "r²SCAN mean Bader charges, e": {"W": 0.09, "Si": -0.05}, "r²SCAN chemical potentials, in eV from the pure elements'": {"W-rich": {"W": 0.0, "Si": -0.47}, "Si-rich": {"W": -0.93, "Si": 0.0}}}, "values": {"migration barrier, eV": {"r²SCAN": 3.18, "PBEsol": 3.19, "RPBE": 2.94, "optB86b-vdW": 3.02}, "solution energy, eV": {"r²SCAN": 3.46, "PBEsol": 3.44, "RPBE": 3.47, "optB86b-vdW": 3.34}, "highest saddle over the guest's own element, eV": {"r²SCAN": 6.64, "PBEsol": 6.63, "RPBE": 6.41, "optB86b-vdW": 6.36}, "directions": "That barrier is for travel within the (0 0 1) plane or any equivalent.", "migration barrier in all three dimensions (an upper bound), eV": {"r²SCAN": 4.04, "PBEsol": 3.88, "RPBE": 3.66, "optB86b-vdW": 3.69}, "agreement": "r²SCAN, PBEsol, RPBE and optB86b-vdW put the migration barrier from 2.94 to 3.19 eV, a spread of 8% of r²SCAN's value."}, "rates": {"about": "Each is log₁₀ of a rate in s⁻¹, as ν exp(−E/kT) with that functional's energy. ν is 6.8 THz, the frequency in a sine-shaped well of the limiting hop's r²SCAN height, length and mass. That leaves out the entropy and the number of equivalent hops, which can add two or more decades, and an error of 0.1 eV is 0.75 decades at 400 °C.", "one interstitial's passages over the highest saddle": {"100 °C": {"r²SCAN": -30.1, "PBEsol": -30.2, "RPBE": -26.8, "optB86b-vdW": -28.0}, "400 °C": {"r²SCAN": -10.9, "PBEsol": -11.0, "RPBE": -9.1, "optB86b-vdW": -9.8}, "800 °C": {"r²SCAN": -2.1, "PBEsol": -2.1, "RPBE": -1.0, "optB86b-vdW": -1.4}}}, "the lowest form, in r²SCAN": {"form": "The guest lies off the sites, 1.74 Å from the nearest.", "guest's nearest atoms' distances, Å": {"Si": [2.09, 2.09, 2.09, 2.09], "W": [2.58, 2.58, 2.58, 2.58]}, "guest's Bader charge, e": -1.93, "guest's Bader volume, Å³": 13.9, "guest's moment, μB": 0.0, "relaxation volume, Å³": 16.5, "atoms around the guest (x y z from it, Å)": "Si 1.96 0.00 0.71; Si 0.00 1.96 -0.71; Si -1.96 0.00 0.71; Si 0.00 -1.96 -0.71; W 0.00 1.66 1.98; W 1.66 0.00 -1.98; W 0.00 -1.66 1.98; W -1.66 0.00 -1.98"}, "the highest saddle, in r²SCAN": {"on a hop in which": "the guest moves 2.27 Å", "guest's nearest atoms' distances, Å": {"Si": [2.05, 2.1, 2.34, 2.4], "W": [2.37, 2.59, 2.61]}, "guest's moment, μB": 0.0, "relaxation volume, Å³": 21.2, "atoms around the guest (x y z from it, Å)": "Si 1.13 -1.69 0.25; Si -0.67 1.63 1.14; Si -2.31 -0.21 -0.33; W -0.69 1.50 -1.70; Si -0.94 -1.91 1.11; W -0.64 -1.93 -1.61; W 1.03 -0.26 2.39; Si 0.99 -0.22 -2.76; Si 2.54 1.33 1.01; Si 1.00 2.95 -0.31; W -2.25 -0.23 2.34; W 2.62 1.40 -1.61"}, "path": {"about": "Energies here are r²SCAN's with the quicker settings, over form A, which is the lowest with the final ones. These hops can be repeated without end, and each round advances the guest by 1.61 Å along [0 1 0] on average.", "forms": {"A": {"energy, eV": 0.0, "form": "The guest lies off the sites, 1.74 Å from the nearest."}}, "hops": [{"from": "A", "to": "A", "in which": "the guest moves 2.27 Å", "top, eV": 3.17}]}, "run_times": ["r²SCAN relaxation of the perfect supercell, in our DFT code (192 atoms): 130 s on 16 vCPUs (AMD EPYC).", "r²SCAN single points at the full cutoff, on the fine mesh with a search for lower electronic states, and on the coarse mesh, in our DFT code, 4 runs (192 to 193 atoms): 738 to 894 s each on 32 vCPUs (AMD EPYC).", "single points in PBEsol, RPBE, optB86b-vdW, in our DFT code, 2 runs (192 to 193 atoms): 273 to 1,052 s each on 8 vCPUs (AMD EPYC).", "relaxations of a reference crystal or molecule in each functional, in our DFT code, 8 runs (1 to 8 atoms): 5 to 49 s each on 8 vCPUs (AMD EPYC).", "a search for forms and paths with the learned potential PET-OMat-S 1.0, which only proposes structures (193 atoms): 486 s on 8 vCPUs (AMD EPYC).", "a stretch of the search for the lowest path, which is many r²SCAN relaxations and elastic bands, in our DFT code, 2 runs (193 atoms): 742 to 2,937 s each on 16 vCPUs (AMD EPYC)."]}